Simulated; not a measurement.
{"formula": "Ti12SnBi3", "space_group": "Pmmm", "property": "Bader charges", "method": {"name": "r²SCAN, with Bader's analysis of the density", "program": "our DFT code", "known_error": "In our tests on over 100 crystals, our DFT code's and VASP's mean charges of an element differed by 0.01 e in the median, and by about 0.3 e at most, in perchlorates, where our DFT code's match a calculation with all the electrons."}, "notes": ["Sites are numbered by element in the order of the structure's list, and are given only where an element's atoms differ by 0.05 e or more.", "A Bader charge is not an oxidation state: in a salt it's usually smaller, and in an alloy it also counts how the atoms share the space.", "Our own script averages the atoms' charges, and gives any maximum of the density on a bond between two like atoms of a non-metal or metalloid to those atoms.", "Electrons between the atoms, as in an electride, count as an atom's unless the density has a maximum there.", "The values leave out spin–orbit coupling.", "The remaining notes are on the crystal's structure and ground state.", "r²SCAN can give a metal moments that are too large, or that the real one lacks, and can choose the wrong order."], "structure": {"cell": {"a": 5.302, "b": 5.303, "c": 10.594}, "sites": [["Ti", "2m", 0, 0.2552, 0], ["Ti", "2n", 0, 0.2488, 0.5], ["Ti", "2s", 0.5, 0, 0.1233], ["Ti", "2s", 0.5, 0, 0.3751], ["Ti", "4x", 0.2529, 0.5, 0.2474], ["Sn", "1f", 0.5, 0.5, 0], ["Bi", "1h", 0.5, 0.5, 0.5], ["Bi", "2q", 0, 0, 0.2498]], "relaxed_in": "r²SCAN", "starting_structure": "a guess, made by putting other elements into another crystal's structure, and relaxing or resizing it with learned potentials"}, "values": {"mean_charges_e": {"Ti": 0.56, "Sn": -1.78, "Bi": -1.63}, "charges_of_unlike_sites_e": {"Ti1": 0.57, "Ti2": 0.54, "Ti3": 0.58, "Ti4": 0.53, "Ti5": 0.56}, "mean_basin_volumes_Å3": {"Ti": 14.9, "Sn": 28.9, "Bi": 30.1}}, "ground_state": {"method": "r²SCAN", "program": "our DFT code", "energy_above_hull_meV_per_atom": 4, "magnetic_order": "ferromagnetic"}, "run_times": {"this_property": ["Our DFT code, r²SCAN single point with Bader charges (16 atoms, 320 k-points, spin-polarised): 74 s on 16 vCPUs (AMD EPYC)."]}}